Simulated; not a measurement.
{"material": "Fd-3m Si(100) on Pnma PbBr₂(001)", "family": "junctions of semiconductors and insulators", "design": {"substrate": "PbBr2", "film": "Si", "fit": 1}, "method": "One abrupt interface between two stoichiometric slabs in vacuum, at 0 K, with the film strained to the substrate. Indices are on the axes of each space group's standard setting. Each crystal was relaxed beforehand in r²SCAN+rVV10 in VASP. The learned potential PET-MAD ranked its faces and endings, and with D3 chose the arrangement, and but for magnetic metals and some other magnets set the film's thinning and inner displacements and each slab's far face, which DFT holds as they are. r²SCAN+rVV10 in our DFT code (PAW, 480 eV, dipole correction) relaxed up to 6 Å on each side of the interface, and the same atoms of each slab alone, for up to three pairs of endings. The values are those of the pair with the highest work of separation less the cost of its two cuts, which is the potential's less what the bare slabs gain in DFT. Band edges are those of the unstrained bulk crystals in HSE06, plus any spin–orbit shift, lined up by the atoms' potentials in each slab's middle, and followed to the interface along any field there. The spin–orbit shifts of PbBr₂ are HSE06's own, on that build. They're how far the whole zone's edges move, against the mean potential, when the coupling is turned on.", "check_against_measurements": {"summary": "The valence offsets were compared with published measurements on 103 pairs, whatever face was measured, and the conduction offsets on 40, many of them derived from measured gaps. They were 0.91 and 0.93 eV off (root mean square). Half of the valence offsets were within 0.38 eV, but 19 missed by over 1 eV, and the worst by 3.9 eV. Sorted afterwards, those with a face that is said to be made neutral by a partly filled plane, or with a warning of a field, did no better than predicting no change, and those with a gap of over 6 eV were about 1.2 eV off. The work and the dipole are unchecked. About a fifth of the library was added after this comparison: most of its magnets, ordered alloys and semimetals, every crystal of over 24 atoms, and those with Pr, Nd or a noble gas.", "properties": {"valence offset": {"bar": "missed, with a mean error in a change of 0.92 eV, against a bar of 0.35 and 1.76 for predicting no change", "least_change_taken_as_resolved": "0.95 eV"}, "conduction offset": {"bar": "missed, with a mean error in a change of 0.70 eV, against a bar of 0.35 and 1.42 for predicting no change", "least_change_taken_as_resolved": "0.95 eV"}}}, "known_limit": "Our DFT code often warns that a k-mesh, which is shifted off Γ, lacks the crystal's symmetry. For 107 bulk crystals with that warning, the HSE06 gaps were within 0.1 eV of VASP's. Its effect on the slabs is untested.", "warnings": ["Nothing tests how far the two crystals would react in time, or whether this interface could be grown. Other faces, endings or oxygen contents can give very different values."], "caution": "Some of these results are doubtful; see the notes after them.", "substrate": {"formula": "PbBr2", "space_group": "Pnma", "lattice_lengths_A": [8.011, 4.732, 9.574], "face": "(001)", "cells_in_the_ending": 1, "outer_planes_before_relaxing": "Br, PbBr at 0.7 Å, PbBr at 2.4 Å", "on_the_relaxed_bare_face": "each element's outermost atom lies at a depth of 0.0 Å for Br and 0.9 Å for Pb", "hse06_gap_eV": 3.39, "r2scan_rvv10_gap_without_spin_orbit_coupling_eV": 3.55, "spin_orbit_coupling_included": true, "bare_ionisation_energy_eV": 6.88, "bare_electron_affinity_eV": 3.49}, "film": {"formula": "Si", "space_group": "Fd-3m", "lattice_lengths_A": [5.431, 5.431, 5.431], "face": "(100)", "cells_in_the_ending": 1, "outer_planes_before_relaxing": "Si, Si at 1.4 Å, Si at 2.7 Å", "note": "The lattice lengths are the unstrained crystal's, and the bare levels the strained film's.", "hse06_gap_eV": 1.12, "r2scan_rvv10_gap_without_spin_orbit_coupling_eV": 0.72, "spin_orbit_coupling_included": false, "bare_ionisation_energy_eV": 5.47, "bare_electron_affinity_eV": 4.35}, "fit": "10 cells of Si(100) on 4 of PbBr₂(001), with [011] along [100], in 151.6 Å² and 286 atoms; the film is strained by +4.3% and −1.4% in the plane and −1.2% along its normal", "values": {"valence_offset_eV": 2.28, "conduction_offset_eV": 0.0, "work_of_separation_J_per_m2": 0.7, "shortest_distance_across_A": 2.34, "interface_dipole_eV": 0.87, "alignment": "between types I and II, as the two conduction edges are nearly level"}, "standard_errors": {}, "definitions": {"valence_offset_eV": "The film's valence edge less the substrate's.", "conduction_offset_eV": "The film's conduction edge less the substrate's.", "work_of_separation_J_per_m2": "The energy to part the interface into two relaxed slabs, with the film still strained.", "shortest_distance_across_A": "The shortest distance between an atom of the substrate and one of the film.", "interface_dipole_eV": "How far joining raises the film's levels against the substrate's, from where a common vacuum level puts them."}, "search": ["the learned potential PET-MAD, with D3's dispersion, relaxed 32 placings, and has a work of separation of 0.69 J/m² for this one", "PbBr₂ ends, before relaxing and in one cell of its face, in Br, PbBr at 0.7 Å, PbBr at 2.4 Å", "Si ends, before relaxing and in one cell of its face, in Si, Si at 1.4 Å, Si at 2.7 Å", "the far face of Si, away from the interface, is capped with hydrogen, which the count of atoms includes"], "other_endings": [], "bonding": "shortest distance across 2.34 Å (Si–Br, the film's atom first); contacts within 1.17 times their covalent radii and 0.7 Å of both atoms' shortest: Si–Br 3.3 per nm² at 2.34–2.42 Å, Si–Pb 3.3 per nm² at 2.82–2.96 Å", "structure": {"cell_A": [[0.0, 8.011, 0.0], [-18.927, 0.0, 0.0], [0.0, 0.0, 56.0]], "symbols": "Br Pb Br Br Pb Br Br Pb Br Br Pb Br Br Pb Br Br Pb Br Br Pb Br Br Pb Br Br Pb Br Br Pb Br Br Pb Br Br Pb Br Br Pb Br Br Pb Br Br Pb Br Br Pb Br Br Pb Br Br Pb Br Br Pb Br Br Pb Br Br Pb Br Br Pb Br Br Pb Br Br Pb Br Br Pb Br Br Pb Br Br Pb Br Br Pb Br Br Pb Br Br Pb Br Br Pb Br Br Pb Br Si Si Si Si Si Si Si Si Si Si Si Si Si Si Si Si Si H H Si Si Si Si Si Si Si Si Si Si Si Si Si Si Si Si Si H H Si Si Si Si Si Si Si Si Si Si Si Si Si Si Si Si Si H H Si Si Si Si Si Si Si Si Si Si Si Si Si Si Si Si Si H H Si Si Si Si Si Si Si Si Si Si Si Si Si Si Si Si Si H H Si Si Si Si Si Si Si Si Si Si Si Si Si Si Si Si Si H H Si Si Si Si Si Si Si Si Si Si Si Si Si Si Si Si Si H H Si Si Si Si Si Si Si Si Si Si Si Si Si Si Si Si Si H H Si Si Si Si Si Si Si Si Si Si Si Si Si Si Si Si Si H H Si Si Si Si Si Si Si Si Si Si Si Si Si Si Si Si Si H H", "substrate_atoms": 96, "positions_from_the_learned_potential_A": [[-10.64, 7.85, 6.81], [-13.01, 6.07, 7.75], [-13.01, 2.74, 7.46], [-10.64, 4.97, 9.23], [-10.65, 1.81, 9.06], [-13.01, 7.79, 10.01], [-13.01, 3.86, 11.7], [-10.65, 5.88, 12.39], [-10.65, 1.14, 12.51], [-13.01, 6.87, 14.01], [-13.01, 2.13, 14.13], [-10.65, 4.15, 14.81], [-10.65, 0.14, 16.49], [-13.01, 6.14, 17.17], [-13.01, 2.87, 17.29], [-10.65, 5.14, 18.79], [-10.65, 1.88, 18.92], [-13.05, 7.88, 19.51], [-13.01, 4.33, 21.36], [-10.56, 5.65, 21.9], [-11.04, 0.82, 22.27], [-12.55, 6.24, 24.39], [-12.81, 2.3, 24.02], [-10.28, 3.72, 24.38], [-5.91, 7.85, 6.81], [-8.28, 6.07, 7.75], [-8.28, 2.74, 7.46], [-5.91, 4.97, 9.23], [-5.92, 1.81, 9.06], [-8.28, 7.79, 10.01], [-8.28, 3.86, 11.7], [-5.91, 5.88, 12.39], [-5.91, 1.14, 12.51], [-8.28, 6.87, 14.01], [-8.28, 2.13, 14.13], [-5.91, 4.15, 14.81], [-5.91, 0.14, 16.49], [-8.28, 6.14, 17.17], [-8.28, 2.87, 17.29], [-5.91, 5.14, 18.79], [-5.91, 1.88, 18.92], [-8.28, 7.89, 19.71], [-8.28, 3.77, 21.12], [-6.02, 5.64, 21.91], [-5.53, 0.82, 22.26], [-8.28, 6.52, 24.21], [-8.28, 1.67, 23.7], [-6.28, 3.72, 24.38], [-1.18, 7.85, 6.81], [-3.54, 6.07, 7.75], [-3.55, 2.74, 7.46], [-1.18, 4.97, 9.23], [-1.19, 1.81, 9.06], [-3.55, 7.79, 10.01], [-3.55, 3.86, 11.7], [-1.18, 5.88, 12.39], [-1.18, 1.14, 12.51], [-3.55, 6.87, 14.01], [-3.55, 2.13, 14.13], [-1.18, 4.15, 14.81], [-1.18, 0.14, 16.49], [-3.55, 6.14, 17.17], [-3.55, 2.87, 17.29], [-1.18, 5.14, 18.79], [-1.18, 1.88, 18.92], [-3.51, 7.89, 19.51], [-3.55, 4.34, 21.36], [-1.01, 6.29, 21.69], [-1.43, 1.3, 22.07], [-4.0, 6.24, 24.38], [-3.75, 2.28, 24.02], [-0.83, 4.92, 24.88], [-15.37, 7.85, 6.81], [-17.74, 6.07, 7.75], [-17.75, 2.74, 7.46], [-15.37, 4.97, 9.23], [-15.38, 1.81, 9.06], [-17.74, 7.79, 10.01], [-17.74, 3.86, 11.7], [-15.38, 5.88, 12.39], [-15.38, 1.14, 12.51], [-17.74, 6.87, 14.01], [-17.74, 2.13, 14.13], [-15.38, 4.15, 14.81], [-15.38, 0.14, 16.49], [-17.74, 6.14, 17.17], [-17.74, 2.87, 17.29], [-15.38, 5.14, 18.79], [-15.38, 1.88, 18.92], [-17.74, 7.84, 19.7], [-17.75, 4.26, 21.48], [-15.57, 6.3, 21.69], [-15.12, 1.3, 22.07], [-17.75, 7.34, 23.46], [-17.75, 2.04, 24.37], [-15.73, 4.92, 24.87], [-12.35, 5.75, 47.79], [-12.04, 3.75, 46.56], [-13.93, 3.74, 45.18], [-13.96, 5.74, 43.87], [-12.07, 5.74, 42.5], [-12.07, 3.74, 41.2], [-13.96, 3.74, 39.81], [-13.96, 5.74, 38.51], [-12.07, 5.74, 37.13], [-12.07, 3.74, 35.83], [-13.96, 3.74, 34.45], [-13.96, 5.74, 33.15], [-12.07, 5.74, 31.76], [-12.07, 3.74, 30.37], [-13.98, 3.71, 28.95], [-13.96, 5.88, 27.85], [-12.12, 6.7, 26.62], [-11.85, 5.74, 49.19], [-13.83, 5.75, 47.96], [-8.57, 5.75, 47.79], [-8.25, 3.75, 46.56], [-10.15, 3.74, 45.18], [-10.17, 5.74, 43.87], [-8.28, 5.74, 42.5], [-8.28, 3.74, 41.2], [-10.17, 3.74, 39.81], [-10.17, 5.74, 38.51], [-8.28, 5.74, 37.13], [-8.28, 3.74, 35.83], [-10.17, 3.74, 34.45], [-10.17, 5.74, 33.15], [-8.28, 5.74, 31.76], [-8.28, 3.76, 30.37], [-10.18, 3.78, 28.93], [-10.18, 5.89, 27.67], [-8.28, 6.76, 26.6], [-8.07, 5.74, 49.19], [-10.04, 5.75, 47.96], [-4.78, 5.75, 47.79], [-4.47, 3.75, 46.56], [-6.36, 3.74, 45.18], [-6.39, 5.74, 43.87], [-4.49, 5.74, 42.5], [-4.5, 3.74, 41.2], [-6.39, 3.74, 39.81], [-6.39, 5.74, 38.51], [-4.49, 5.74, 37.13], [-4.5, 3.74, 35.83], [-6.39, 3.74, 34.45], [-6.39, 5.74, 33.15], [-4.49, 5.74, 31.76], [-4.49, 3.74, 30.37], [-6.38, 3.77, 28.92], [-6.37, 5.89, 27.67], [-4.42, 6.7, 26.61], [-4.28, 5.74, 49.19], [-6.26, 5.75, 47.96], [-1.0, 5.75, 47.79], [-0.68, 3.75, 46.56], [-2.58, 3.74, 45.18], [-2.6, 5.74, 43.87], [-0.71, 5.74, 42.5], [-0.71, 3.74, 41.2], [-2.6, 3.74, 39.81], [-2.6, 5.74, 38.51], [-0.71, 5.74, 37.13], [-0.71, 3.74, 35.83], [-2.6, 3.74, 34.45], [-2.6, 5.74, 33.15], [-0.71, 5.74, 31.76], [-0.7, 3.73, 30.39], [-2.58, 3.71, 28.95], [-2.6, 5.88, 27.85], [-0.7, 6.48, 26.64], [-0.5, 5.74, 49.19], [-2.47, 5.75, 47.96], [-16.14, 5.75, 47.79], [-15.82, 3.75, 46.56], [-17.72, 3.74, 45.18], [-17.74, 5.74, 43.87], [-15.85, 5.74, 42.5], [-15.85, 3.74, 41.2], [-17.74, 3.74, 39.81], [-17.74, 5.74, 38.51], [-15.85, 5.74, 37.13], [-15.85, 3.74, 35.83], [-17.74, 3.74, 34.45], [-17.74, 5.74, 33.15], [-15.85, 5.74, 31.76], [-15.86, 3.73, 30.39], [-17.74, 3.63, 28.95], [-17.74, 5.79, 27.83], [-15.85, 6.48, 26.64], [-15.64, 5.74, 49.19], [-17.61, 5.75, 47.96], [-12.35, 1.74, 47.79], [-12.04, 7.75, 46.56], [-13.93, 7.75, 45.18], [-13.96, 1.74, 43.87], [-12.07, 1.74, 42.5], [-12.07, 7.74, 41.2], [-13.96, 7.74, 39.81], [-13.96, 1.74, 38.51], [-12.07, 1.74, 37.13], [-12.07, 7.74, 35.83], [-13.96, 7.74, 34.45], [-13.96, 1.74, 33.15], [-12.07, 1.74, 31.76], [-12.06, 7.75, 30.53], [-13.97, 7.78, 29.23], [-14.02, 1.6, 27.72], [-12.08, 1.08, 26.49], [-11.85, 1.74, 49.19], [-13.83, 1.74, 47.96], [-8.57, 1.74, 47.79], [-8.25, 7.75, 46.56], [-10.15, 7.75, 45.18], [-10.17, 1.74, 43.87], [-8.28, 1.74, 42.5], [-8.28, 7.74, 41.2], [-10.17, 7.74, 39.81], [-10.17, 1.74, 38.51], [-8.28, 1.74, 37.13], [-8.28, 7.74, 35.83], [-10.17, 7.74, 34.45], [-10.17, 1.74, 33.15], [-8.28, 1.74, 31.76], [-8.28, 7.74, 30.52], [-10.17, 7.77, 29.17], [-10.18, 1.67, 27.76], [-8.27, 1.14, 26.5], [-8.07, 1.74, 49.19], [-10.04, 1.74, 47.96], [-4.78, 1.74, 47.79], [-4.47, 7.75, 46.56], [-6.36, 7.75, 45.18], [-6.39, 1.74, 43.87], [-4.49, 1.74, 42.5], [-4.5, 7.74, 41.2], [-6.39, 7.74, 39.81], [-6.39, 1.74, 38.51], [-4.49, 1.74, 37.13], [-4.5, 7.74, 35.83], [-6.39, 7.74, 34.45], [-6.39, 1.74, 33.15], [-4.49, 1.74, 31.76], [-4.5, 7.75, 30.54], [-6.38, 7.77, 29.17], [-6.37, 1.67, 27.76], [-4.47, 1.08, 26.5], [-4.28, 1.74, 49.19], [-6.26, 1.74, 47.96], [-1.0, 1.74, 47.79], [-0.68, 7.75, 46.56], [-2.58, 7.75, 45.18], [-2.6, 1.74, 43.87], [-0.71, 1.74, 42.5], [-0.71, 7.74, 41.2], [-2.6, 7.74, 39.81], [-2.6, 1.74, 38.51], [-0.71, 1.74, 37.13], [-0.71, 7.74, 35.83], [-2.6, 7.74, 34.45], [-2.6, 1.74, 33.15], [-0.71, 1.74, 31.76], [-0.71, 7.74, 30.57], [-2.58, 7.79, 29.23], [-2.54, 1.6, 27.72], [-0.67, 0.94, 26.37], [-0.5, 1.74, 49.19], [-2.47, 1.74, 47.96], [-16.14, 1.74, 47.79], [-15.82, 7.75, 46.56], [-17.72, 7.75, 45.18], [-17.74, 1.74, 43.87], [-15.85, 1.74, 42.5], [-15.85, 7.74, 41.2], [-17.74, 7.74, 39.81], [-17.74, 1.74, 38.51], [-15.85, 1.74, 37.13], [-15.85, 7.74, 35.83], [-17.74, 7.74, 34.45], [-17.74, 1.74, 33.15], [-15.85, 1.74, 31.76], [-15.85, 7.74, 30.57], [-17.74, 7.67, 29.26], [-17.74, 1.47, 27.78], [-15.89, 0.94, 26.36], [-15.64, 1.74, 49.19], [-17.61, 1.74, 47.96]], "relaxed_positions_A": [[-10.64, 7.85, 6.81], [-13.01, 6.07, 7.75], [-13.01, 2.74, 7.46], [-10.64, 4.97, 9.23], [-10.65, 1.81, 9.06], [-13.01, 7.79, 10.01], [-13.01, 3.86, 11.7], [-10.65, 5.88, 12.39], [-10.65, 1.14, 12.51], [-13.01, 6.87, 14.01], [-13.01, 2.13, 14.13], [-10.65, 4.15, 14.81], [-10.65, 0.14, 16.49], [-13.01, 6.14, 17.17], [-13.01, 2.87, 17.29], [-10.65, 5.14, 18.79], [-10.65, 1.88, 18.92], [-13.06, 7.88, 19.49], [-13.0, 4.26, 21.34], [-10.56, 5.59, 21.98], [-11.03, 0.81, 22.21], [-12.58, 6.26, 24.35], [-12.82, 2.23, 24.01], [-10.3, 3.71, 24.39], [-5.91, 7.85, 6.81], [-8.28, 6.07, 7.75], [-8.28, 2.74, 7.46], [-5.91, 4.97, 9.23], [-5.92, 1.81, 9.06], [-8.28, 7.79, 10.01], [-8.28, 3.86, 11.7], [-5.91, 5.88, 12.39], [-5.91, 1.14, 12.51], [-8.28, 6.87, 14.01], [-8.28, 2.13, 14.13], [-5.91, 4.15, 14.81], [-5.91, 0.14, 16.49], [-8.28, 6.14, 17.17], [-8.28, 2.87, 17.29], [-5.91, 5.14, 18.79], [-5.91, 1.88, 18.92], [-8.28, 7.9, 19.66], [-8.28, 3.76, 21.1], [-6.0, 5.59, 21.98], [-5.53, 0.81, 22.21], [-8.28, 6.51, 24.18], [-8.28, 1.64, 23.65], [-6.26, 3.71, 24.39], [-1.18, 7.85, 6.81], [-3.54, 6.07, 7.75], [-3.55, 2.74, 7.46], [-1.18, 4.97, 9.23], [-1.19, 1.81, 9.06], [-3.55, 7.79, 10.01], [-3.55, 3.86, 11.7], [-1.18, 5.88, 12.39], [-1.18, 1.14, 12.51], [-3.55, 6.87, 14.01], [-3.55, 2.13, 14.13], [-1.18, 4.15, 14.81], [-1.18, 0.14, 16.49], [-3.55, 6.14, 17.17], [-3.55, 2.87, 17.29], [-1.18, 5.14, 18.79], [-1.18, 1.88, 18.92], [-3.5, 7.88, 19.49], [-3.56, 4.26, 21.34], [-1.01, 6.25, 21.75], [-1.4, 1.26, 22.04], [-3.98, 6.26, 24.35], [-3.74, 2.23, 24.01], [-0.83, 4.87, 24.85], [-15.37, 7.85, 6.81], [-17.74, 6.07, 7.75], [-17.75, 2.74, 7.46], [-15.37, 4.97, 9.23], [-15.38, 1.81, 9.06], [-17.74, 7.79, 10.01], [-17.74, 3.86, 11.7], [-15.38, 5.88, 12.39], [-15.38, 1.14, 12.51], [-17.74, 6.87, 14.01], [-17.74, 2.13, 14.13], [-15.38, 4.15, 14.81], [-15.38, 0.14, 16.49], [-17.74, 6.14, 17.17], [-17.74, 2.87, 17.29], [-15.38, 5.14, 18.79], [-15.38, 1.88, 18.92], [-17.74, 7.84, 19.66], [-17.74, 4.23, 21.43], [-15.55, 6.25, 21.75], [-15.16, 1.26, 22.04], [-17.74, 7.28, 23.44], [-17.74, 2.03, 24.25], [-15.73, 4.87, 24.85], [-12.35, 5.74, 47.77], [-12.03, 3.73, 46.54], [-13.93, 3.73, 45.16], [-13.96, 5.73, 43.86], [-12.06, 5.73, 42.48], [-12.06, 3.73, 41.18], [-13.96, 3.73, 39.8], [-13.96, 5.73, 38.5], [-12.06, 5.73, 37.12], [-12.06, 3.73, 35.81], [-13.96, 3.73, 34.43], [-13.96, 5.73, 33.13], [-12.06, 5.73, 31.75], [-12.07, 3.73, 30.35], [-13.98, 3.71, 28.92], [-13.96, 5.87, 27.81], [-12.13, 6.72, 26.6], [-11.85, 5.73, 49.17], [-13.83, 5.74, 47.95], [-8.56, 5.74, 47.77], [-8.25, 3.73, 46.54], [-10.14, 3.73, 45.16], [-10.17, 5.73, 43.86], [-8.28, 5.73, 42.48], [-8.28, 3.73, 41.18], [-10.17, 3.73, 39.8], [-10.17, 5.73, 38.5], [-8.28, 5.73, 37.12], [-8.28, 3.73, 35.81], [-10.17, 3.73, 34.43], [-10.17, 5.73, 33.13], [-8.28, 5.73, 31.75], [-8.28, 3.75, 30.35], [-10.18, 3.77, 28.92], [-10.18, 5.88, 27.64], [-8.28, 6.79, 26.59], [-8.07, 5.73, 49.17], [-10.04, 5.74, 47.95], [-4.78, 5.74, 47.77], [-4.46, 3.73, 46.54], [-6.36, 3.73, 45.16], [-6.39, 5.73, 43.86], [-4.49, 5.73, 42.48], [-4.49, 3.73, 41.18], [-6.39, 3.73, 39.8], [-6.39, 5.73, 38.5], [-4.49, 5.73, 37.12], [-4.49, 3.73, 35.81], [-6.39, 3.73, 34.43], [-6.39, 5.73, 33.13], [-4.49, 5.73, 31.75], [-4.49, 3.73, 30.35], [-6.38, 3.77, 28.92], [-6.37, 5.88, 27.64], [-4.43, 6.72, 26.6], [-4.28, 5.73, 49.17], [-6.26, 5.74, 47.95], [-0.99, 5.74, 47.77], [-0.68, 3.73, 46.54], [-2.57, 3.73, 45.16], [-2.6, 5.73, 43.86], [-0.71, 5.73, 42.48], [-0.71, 3.73, 41.18], [-2.6, 3.73, 39.8], [-2.6, 5.73, 38.5], [-0.71, 5.73, 37.12], [-0.71, 3.73, 35.81], [-2.6, 3.73, 34.43], [-2.6, 5.73, 33.13], [-0.71, 5.73, 31.75], [-0.7, 3.72, 30.36], [-2.58, 3.71, 28.92], [-2.59, 5.87, 27.81], [-0.7, 6.51, 26.6], [-0.49, 5.73, 49.17], [-2.47, 5.74, 47.95], [-16.13, 5.74, 47.77], [-15.82, 3.73, 46.54], [-17.72, 3.73, 45.16], [-17.74, 5.73, 43.86], [-15.85, 5.73, 42.48], [-15.85, 3.73, 41.18], [-17.74, 3.73, 39.8], [-17.74, 5.73, 38.5], [-15.85, 5.73, 37.12], [-15.85, 3.73, 35.81], [-17.74, 3.73, 34.43], [-17.74, 5.73, 33.13], [-15.85, 5.73, 31.75], [-15.86, 3.72, 30.36], [-17.74, 3.63, 28.91], [-17.74, 5.79, 27.8], [-15.86, 6.51, 26.6], [-15.64, 5.73, 49.17], [-17.61, 5.74, 47.95], [-12.35, 1.73, 47.77], [-12.03, 7.74, 46.54], [-13.93, 7.74, 45.16], [-13.96, 1.73, 43.86], [-12.06, 1.72, 42.48], [-12.06, 7.73, 41.18], [-13.96, 7.73, 39.8], [-13.96, 1.72, 38.5], [-12.06, 1.72, 37.12], [-12.06, 7.73, 35.81], [-13.96, 7.73, 34.43], [-13.96, 1.72, 33.13], [-12.06, 1.72, 31.75], [-12.06, 7.73, 30.51], [-13.98, 7.79, 29.2], [-14.02, 1.6, 27.68], [-12.06, 1.09, 26.48], [-11.85, 1.73, 49.17], [-13.83, 1.73, 47.95], [-8.56, 1.73, 47.77], [-8.25, 7.74, 46.54], [-10.14, 7.74, 45.16], [-10.17, 1.73, 43.86], [-8.28, 1.72, 42.48], [-8.28, 7.73, 41.18], [-10.17, 7.73, 39.8], [-10.17, 1.72, 38.5], [-8.28, 1.72, 37.12], [-8.28, 7.73, 35.81], [-10.17, 7.73, 34.43], [-10.17, 1.72, 33.13], [-8.28, 1.72, 31.75], [-8.28, 7.72, 30.5], [-10.18, 7.77, 29.15], [-10.18, 1.67, 27.75], [-8.28, 1.17, 26.46], [-8.07, 1.73, 49.17], [-10.04, 1.73, 47.95], [-4.78, 1.73, 47.77], [-4.46, 7.74, 46.54], [-6.36, 7.74, 45.16], [-6.39, 1.73, 43.86], [-4.49, 1.72, 42.48], [-4.49, 7.73, 41.18], [-6.39, 7.73, 39.8], [-6.39, 1.72, 38.5], [-4.49, 1.72, 37.12], [-4.49, 7.73, 35.81], [-6.39, 7.73, 34.43], [-6.39, 1.72, 33.13], [-4.49, 1.72, 31.75], [-4.49, 7.73, 30.51], [-6.38, 7.77, 29.15], [-6.38, 1.67, 27.75], [-4.49, 1.09, 26.48], [-4.28, 1.73, 49.17], [-6.26, 1.73, 47.95], [-0.99, 1.73, 47.77], [-0.68, 7.74, 46.54], [-2.57, 7.74, 45.16], [-2.6, 1.73, 43.86], [-0.71, 1.72, 42.48], [-0.71, 7.73, 41.18], [-2.6, 7.73, 39.8], [-2.6, 1.72, 38.5], [-0.71, 1.72, 37.12], [-0.71, 7.73, 35.81], [-2.6, 7.73, 34.43], [-2.6, 1.72, 33.13], [-0.71, 1.72, 31.75], [-0.71, 7.73, 30.54], [-2.58, 7.79, 29.2], [-2.54, 1.6, 27.68], [-0.67, 0.95, 26.29], [-0.49, 1.73, 49.17], [-2.47, 1.73, 47.95], [-16.13, 1.73, 47.77], [-15.82, 7.74, 46.54], [-17.72, 7.74, 45.16], [-17.74, 1.73, 43.86], [-15.85, 1.72, 42.48], [-15.85, 7.73, 41.18], [-17.74, 7.73, 39.8], [-17.74, 1.72, 38.5], [-15.85, 1.72, 37.12], [-15.85, 7.73, 35.81], [-17.74, 7.73, 34.43], [-17.74, 1.72, 33.13], [-15.85, 1.72, 31.75], [-15.85, 7.73, 30.54], [-17.74, 7.7, 29.23], [-17.74, 1.47, 27.72], [-15.89, 0.95, 26.29], [-15.64, 1.73, 49.17], [-17.61, 1.73, 47.95]], "largest_force_eV_per_A": 0.032}, "notes_on_the_results": {"warnings": ["The crystals have begun to react or mix, and the values include that. These atoms have lost at least half of their shortest bonds to their own crystal, and are bonded to the other: 2 Br of PbBr₂ (from Pb to Si).", "Alone, the slab of Si has rearranged, moving an atom of Si by 1.3 Å. Its bare levels are that slab's, and the work is measured against it.", "The comparison with measurements had no search of the whole zone, and took every spin–orbit shift from r²SCAN, so it doesn't test how the edges of PbBr₂ are found here."]}, "run_times": ["structure search with the learned potential PET-MAD and D3 (286 atoms): 1,034 s on 16 vCPUs (AMD EPYC).", "r²SCAN+rVV10 potentials and edges of a bulk crystal in our DFT code, 2 runs (2 to 12 atoms): 5 s each on 16 vCPUs (AMD EPYC, Intel Xeon).", "HSE06 band edges of a bulk crystal in our DFT code, 2 runs (2 to 12 atoms): 6 to 11 s each on 16 vCPUs (AMD EPYC, Intel Xeon).", "r²SCAN+rVV10 relaxation of a slab in our DFT code, 3 runs (96 to 286 atoms): 51 to 1,212 s each on 16 vCPUs (AMD EPYC, Intel Xeon).", "r²SCAN+rVV10 single point of a slab in our DFT code (286 atoms): 279 s on 60 vCPUs (Intel Xeon).", "r²SCAN+rVV10 single point of a slab in our DFT code, 2 runs (96 to 190 atoms): 65 to 152 s each on 16 vCPUs (Intel Xeon).", "HSE06 band edges of PbBr₂, at listed points and over the zone, in our DFT code (12 atoms): 16 s on 16 vCPUs (AMD EPYC).", "HSE06 band edges of PbBr₂ over the zone, without and with spin–orbit coupling, each started from r²SCAN, in our DFT code (12 atoms): 86 s on 16 vCPUs (Intel Xeon).", "HSE06 band edges of Si, at listed points and over the zone, in our DFT code (2 atoms): 7 s on 16 vCPUs (AMD EPYC)."]}